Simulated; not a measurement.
{"formula": "Rb3NaSi4", "space_group": "P2_1/c", "property": "Bader charges", "method": {"name": "r²SCAN, with Bader's analysis of the density", "program": "our DFT code", "known_error": "In our tests on over 100 crystals, our DFT code's and VASP's mean charges of an element differed by 0.01 e in the median, and by about 0.3 e at most, in perchlorates, where our DFT code's match a calculation with all the electrons."}, "notes": ["Sites are numbered by element in the order of the structure's list, and are given only where an element's atoms differ by 0.05 e or more.", "A Bader charge is not an oxidation state: in a salt it's usually smaller, and in an alloy it also counts how the atoms share the space.", "Our own script averages the atoms' charges, and gives any maximum of the density on a bond between two like atoms of a non-metal or metalloid to those atoms.", "The remaining notes are on the crystal's structure and ground state.", "The gap in r²SCAN is typically 20 to 30% too narrow, by our tests."], "values": {"mean_charges_e": {"Rb": 0.74, "Na": 0.8, "Si": -0.76}, "charges_of_unlike_sites_e": {"Si1": -0.75, "Si2": -0.71, "Si3": -0.78, "Si4": -0.78}, "mean_basin_volumes_Å3": {"Rb": 31.5, "Na": 12.0, "Si": 38.5}}, "structure": {"cell": {"a": 6.861, "b": 14.451, "c": 11.845, "beta": 114.56}, "sites": [["Rb", "4e", 0.134, 0.1423, 0.0697], ["Rb", "4e", 0.2785, 0.1148, 0.4718], ["Rb", "4e", 0.278, 0.5217, 0.2395], ["Na", "4e", 0.4256, 0.7184, 0.63], ["Si", "4e", 0.0809, 0.1912, 0.7628], ["Si", "4e", 0.1578, 0.6312, 0.9364], ["Si", "4e", 0.212, 0.5914, 0.7546], ["Si", "4e", 0.2762, 0.7498, 0.836]], "relaxed_in": "r²SCAN", "starting_structure": "a guess, made by putting other elements into another crystal's structure, and relaxing or resizing it with learned potentials"}, "ground_state": {"method": "r²SCAN", "program": "our DFT code", "energy_above_hull_meV_per_atom": 0, "magnetic_order": "none"}, "notes_on_the_results": {"notes": ["The basins leave out 3% of the cell, where the density is under 0.001 electrons per bohr³."]}, "run_times": {"this_property": ["Our DFT code, r²SCAN single point with Bader charges (32 atoms, 40 k-points): 25 s on 16 vCPUs (Intel Xeon)."]}}